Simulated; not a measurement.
{"formula": "PbAl2O5", "space_group": "Cmcm", "property": "effective masses", "method": {"name": "r²SCAN without spin–orbit coupling or phonons, as the bare bands' conductivity masses, averaged over each edge's carriers at 300 K", "program": "The DFT code and BoltzTraP2 26.3.1", "known_error": "In our tests against HSE06 with spin–orbit coupling, r²SCAN's mean masses were 8% off for the electrons of 12 semiconductors and 13% off for the holes of nine, which were mostly too light."}, "notes": ["A carrier's mass is the harmonic mean over directions.", "The distance to the next band is the least at one k-point, among the states within 0.1 eV of the edge.", "Spin–orbit coupling on its heavy atoms can change the masses markedly.", "Coordinates of k are in the reciprocal axes of the conventional cell.", "The remaining notes are on the crystal's structure and ground state.", "The gap in r²SCAN is typically 20 to 30% too narrow, by our tests."], "caution": "Some of these results are doubtful; see the notes after them.", "values": {"electron_mass_mₑ": 0.4, "electron_masses_by_direction_mₑ": {"along c": 0.28, "along a": 0.5, "along b": 0.53}, "electron_density_of_states_mass_mₑ": 0.4, "effective_density_of_conduction_states_at_300_K_per_cm3": 6.4e+18, "conduction_bottom_at": "Γ", "distance_to_the_next_conduction_band_eV": 1.21, "hole_mass_mₑ": 1.8, "hole_masses_by_direction_mₑ": {"along c": 0.75, "along b": 5.0, "along a": 7.7}, "hole_density_of_states_mass_mₑ": 7.4, "effective_density_of_valence_states_at_300_K_per_cm3": 5.1e+20, "valence_top_at": "near k = (0.33, 0.74, 0)", "distance_to_the_next_valence_band_eV": 0.0}, "structure": {"cell": {"a": 3.616, "b": 9.73, "c": 10.544}, "sites": [["Pb", "4c", 0, 0.1801, 0.25], ["Al", "8f", 0, 0.1381, 0.5481], ["O", "4c", 0, 0.79, 0.25], ["O", "8f", 0, 0.0397, 0.1037], ["O", "8f", 0, 0.309, 0.0601]], "relaxed_in": "r²SCAN", "starting_structure": "a guess, made by putting other elements into a known structure and scaling its cell"}, "ground_state": {"method": "r²SCAN", "program": "dft", "energy_above_hull_meV_per_atom": 121, "magnetic_order": "none"}, "notes_on_the_results": {"notes": ["HSE06 puts the valence top near k = (0.17, 1, 0), so the holes' masses may differ from these."]}, "run_times": {"this_property": ["r²SCAN single point with band energies, 6 runs (16 atoms, 80 k-points): from 6 s (bands at 68 k-points) to 23 s (bands at 288 k-points) on 16 vCPUs (Intel Xeon), summing to 85 s.", "r²SCAN single point with band energies (16 atoms, 80 k-points, bands at 1 k-point): 10 s on 4 vCPUs (Intel Xeon).", "BoltzTraP2, band interpolation and Boltzmann transport (16 atoms, 7 bands, 659 irreducible k-points): 38 s on 4 vCPUs (AMD EPYC).", "Together these used 26 vCPU-minutes."]}}